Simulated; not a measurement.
{"material": "Fm-3m TiN(100) on F-43m GaP(110)", "family": "metals on semiconductors and insulators", "design": {"substrate": "GaP", "film": "TiN", "fit": 1}, "method": "One abrupt interface between two stoichiometric slabs in vacuum, at 0 K, with the film strained to the substrate. Indices are on the axes of each space group's standard setting. Each crystal was relaxed beforehand in r²SCAN+rVV10 in VASP. The learned potential PET-MAD ranked its faces and endings, and with D3 chose the arrangement, and but for magnetic metals and some other magnets set the film's thinning and inner displacements and each slab's far face, which DFT holds as they are. r²SCAN+rVV10 in our DFT code (PAW, 480 eV, dipole correction) relaxed up to 6 Å on each side of the interface, and the same atoms of each slab alone, for up to three pairs of endings. The values are those of the pair with the highest work of separation less the cost of its two cuts, which is the potential's less what the bare slabs gain in DFT. Band edges are those of the unstrained bulk crystals in HSE06, plus any spin–orbit shift from r²SCAN in VASP, lined up by the atoms' potentials in each slab's middle, and followed to the interface along any field there.", "check_against_measurements": {"summary": "The barriers were compared with published measurements on 249 pairs, whatever face was measured and with a pair's two barriers related by its measured gap, and were 0.45 eV off for electrons and 0.53 for holes (root mean square), with the largest misses on wide gaps. Their differences between two substrates under one metal beat predicting none, though for electrons only narrowly without the gaps of over 5 eV, but those between two metals on one substrate didn't: they were 0.44 eV off against 0.38, though 70% of those measured at 0.2 eV or more had the right sign. The works were compared with those of 62 pairs, mostly from liquid drops on ceramics or glass and then raised by 28% (the median by which the solid metals' calculated surface energies exceed their liquids' measured surface tensions), and were 0.76 J/m² too high on average, most of all on nitrides, SiC and diamond, and their differences were worse than predicting none (1.04 against 0.54 J/m²). The dipole is unchecked. Where two metals' barriers were calculated to differ by 0.65 eV or more, the measured difference was typically a third of that, so a ranking of metals is the calculation's, and may not hold in real contacts. The 25 electron barriers that were calculated at 0.6 eV or less, with 1.5 eV or more for holes, were 0.5 eV too low on average. About a fifth of the library was added after this comparison: most of its magnets, ordered alloys and semimetals, every crystal of over 24 atoms, and those with Pr, Nd or a noble gas. Eleven electron barriers with those metals, seven of them Cr's, were then 0.77 eV off, or 0.43 without Cr on BN, which was 2.2 eV too low. Three more were stopped unfinished.", "properties": {"electron barrier": {"bar": "missed, with an error in a change of substrate of 0.63 eV, against a bar of 0.40 and 1.31 for predicting no change", "least_change_taken_as_resolved": "0.65 eV"}, "hole barrier": {"bar": "missed, with an error in a change of substrate of 0.80 eV, against a bar of 0.40 and 1.71 for predicting no change", "least_change_taken_as_resolved": "0.8 eV"}}, "failed": {"a barrier's change between two metals on one substrate": "an error of 0.44 eV, against a bar of 0.40 and 0.38 for predicting no change", "work of separation": "an error in a change of 1.04 J/m², against a bar of 0.45 and 0.54 for predicting no change"}}, "known_limit": "Against measurements of liquid metals on crystals with a gap, this method's works of separation did worse than predicting no change. They are those of ideal, clean faces, and can be many times the measured ones, above all on diamond, SiC and nitrides. Our DFT code often warns that a k-mesh, which is shifted off Γ, lacks the crystal's symmetry. For 107 bulk crystals with that warning, the HSE06 gaps were within 0.1 eV of VASP's. Its effect on the slabs is untested.", "warnings": ["Nothing tests how far the two crystals would react in time, or whether this interface could be grown. Other faces, endings or oxygen contents can give very different values."], "substrate": {"formula": "GaP", "space_group": "F-43m", "lattice_lengths_A": [5.434, 5.434, 5.434], "face": "(110)", "cells_in_the_ending": 1, "outer_planes_before_relaxing": "GaP, GaP at 1.9 Å", "on_the_relaxed_bare_face": "each element's outermost atom lies at a depth of 0.0 Å for P and 0.6 Å for Ga", "hse06_gap_eV": 2.21, "r2scan_rvv10_gap_without_spin_orbit_coupling_eV": 1.79, "spin_orbit_coupling_included": true, "bare_ionisation_energy_eV": 5.75, "bare_electron_affinity_eV": 3.53}, "film": {"formula": "TiN", "space_group": "Fm-3m", "lattice_lengths_A": [4.233, 4.233, 4.233], "face": "(100)", "cells_in_the_ending": 1, "outer_planes_before_relaxing": "TiN, TiN at 2.1 Å", "on_the_relaxed_bare_face": "each element's outermost atom lies at a depth of 0.0 Å for N and 0.2 Å for Ti", "note": "The lattice lengths are the unstrained crystal's, and the bare levels the strained film's.", "bare_work_function_eV": 2.92}, "fit": "9 cells of TiN(100) on 4 of GaP(110), with [01-2] along [1-1-1], in 83.5 Å² and 188 atoms; the film is strained by +4.8% and −1.2% in the plane and −0.6% along its normal", "values": {"electron_barrier_eV": 1.04, "hole_barrier_eV": 1.17, "work_of_separation_J_per_m2": 0.9, "shortest_distance_across_A": 2.63, "interface_dipole_eV": -1.65}, "standard_errors": {}, "definitions": {"electron_barrier_eV": "The substrate's conduction edge less the Fermi level.", "hole_barrier_eV": "The Fermi level less the substrate's valence edge.", "work_of_separation_J_per_m2": "The energy to part the interface into two relaxed slabs, with the film still strained.", "shortest_distance_across_A": "The shortest distance between an atom of the substrate and one of the film.", "interface_dipole_eV": "How far joining raises the film's levels against the substrate's, from where a common vacuum level puts them."}, "search": ["the learned potential PET-MAD, with D3's dispersion, relaxed 32 placings, and has a work of separation of 0.86 J/m² for this one", "GaP ends, before relaxing and in one cell of its face, in GaP, GaP at 1.9 Å", "TiN ends, before relaxing and in one cell of its face, in TiN, TiN at 2.1 Å"], "other_endings": [], "bonding": "shortest distance across 2.63 Å (Ti–P, the film's atom first); contacts within 1.17 times their covalent radii and 0.7 Å of both atoms' shortest: Ti–P 6.0 per nm² at 2.63–3.08 Å, Ti–Ga 3.6 per nm² at 2.68–3.21 Å", "structure": {"cell_A": [[7.685, 5.434, 0.0], [-7.685, 5.434, 0.0], [0.0, 0.0, 44.8]], "symbols": "Ga P Ga P Ga P Ga P Ga P Ga P Ga P Ga P Ga P Ga P Ga P Ga P Ga P Ga P Ga P Ga P Ga P Ga P Ga P Ga P Ga P Ga P Ga P Ga P Ga P Ga P Ga P Ga P Ga P Ga P Ga P Ga P Ga P Ga P Ga P Ga P Ga P Ga P Ga P Ga P Ti N Ti N Ti N Ti N Ti N Ti N Ti N Ti N Ti N Ti N Ti N Ti N Ti N Ti N Ti N Ti N Ti N Ti N Ti N Ti N Ti N Ti N Ti N Ti N Ti N Ti N Ti N Ti N Ti N Ti N Ti N Ti N Ti N Ti N Ti N Ti N Ti N Ti N Ti N Ti N Ti N Ti N Ti N Ti N Ti N Ti N Ti N Ti N Ti N Ti N Ti N Ti N Ti N Ti N", "substrate_atoms": 80, "positions_from_the_learned_potential_A": [[-1.93, 7.77, 7.64], [-3.85, 6.64, 7.04], [-3.84, 5.44, 9.09], [5.76, 4.08, 9.17], [-1.92, 8.14, 11.1], [-3.84, 6.77, 11.06], [-3.84, 5.43, 13.0], [-1.92, 9.51, 13.0], [-1.92, 8.15, 14.92], [-3.84, 6.79, 14.92], [-3.84, 5.43, 16.84], [-1.92, 9.51, 16.84], [-1.92, 8.15, 18.76], [-3.84, 6.79, 18.76], [-3.84, 5.43, 20.66], [-1.93, 9.48, 20.72], [-1.92, 8.17, 22.7], [-3.85, 6.79, 22.62], [-3.89, 5.06, 24.14], [5.69, 4.13, 24.6], [1.92, 2.34, 7.64], [-0.01, 1.2, 7.04], [-0.0, 0.0, 9.09], [1.92, 4.08, 9.17], [1.92, 2.7, 11.1], [-0.0, 1.34, 11.06], [0.0, 0.0, 13.0], [1.92, 4.08, 13.0], [1.92, 2.72, 14.92], [-0.0, 1.36, 14.92], [0.0, 0.0, 16.84], [1.92, 4.08, 16.84], [1.92, 2.72, 18.76], [-0.0, 1.36, 18.76], [-0.01, 10.86, 20.65], [1.92, 4.06, 20.7], [1.94, 2.74, 22.67], [0.01, 1.4, 22.55], [-0.04, 10.57, 24.08], [1.97, 4.05, 24.6], [1.92, 7.77, 7.64], [-0.01, 6.64, 7.04], [-0.0, 5.44, 9.09], [-5.77, 4.08, 9.17], [1.92, 8.14, 11.1], [-0.0, 6.77, 11.06], [0.0, 5.43, 13.0], [1.92, 9.51, 13.0], [1.92, 8.15, 14.92], [-0.0, 6.79, 14.92], [0.0, 5.43, 16.84], [1.92, 9.51, 16.84], [1.92, 8.15, 18.76], [-0.0, 6.79, 18.76], [0.0, 5.43, 20.66], [-5.77, 4.08, 20.68], [1.96, 8.12, 22.57], [-0.01, 6.81, 22.59], [0.01, 5.12, 24.14], [1.84, 9.33, 24.62], [-1.93, 2.34, 7.64], [3.84, 6.64, 7.04], [3.84, 5.44, 9.09], [-1.92, 4.08, 9.17], [-1.92, 2.7, 11.1], [3.84, 6.77, 11.06], [3.84, 5.43, 13.0], [-1.92, 4.08, 13.0], [-1.92, 2.72, 14.92], [3.84, 6.79, 14.92], [3.84, 5.43, 16.84], [-1.92, 4.08, 16.84], [-1.92, 2.72, 18.76], [3.84, 6.79, 18.76], [3.85, 5.41, 20.66], [-1.92, 4.08, 20.69], [-1.96, 2.68, 22.59], [3.84, 6.77, 22.55], [3.81, 5.67, 24.63], [-1.94, 3.93, 24.62], [-0.11, 3.6, 37.6], [2.03, 3.9, 37.76], [2.03, 3.9, 35.62], [-0.11, 3.6, 35.64], [-0.11, 3.6, 33.55], [2.03, 3.9, 33.53], [2.02, 3.9, 31.43], [-0.11, 3.6, 31.46], [-0.1, 3.6, 29.36], [2.02, 3.9, 29.32], [2.03, 3.87, 27.25], [-0.1, 3.59, 27.28], [5.87, 6.62, 37.6], [0.32, 1.49, 37.76], [0.32, 1.49, 35.62], [5.87, 6.62, 35.64], [5.87, 6.62, 33.55], [0.32, 1.49, 33.53], [0.32, 1.49, 31.43], [5.87, 6.62, 31.45], [5.84, 6.62, 29.34], [0.31, 1.48, 29.34], [0.3, 1.48, 27.38], [5.89, 6.63, 27.24], [4.16, 4.2, 37.6], [6.3, 4.51, 37.76], [6.3, 4.51, 35.62], [4.16, 4.2, 35.64], [4.16, 4.21, 33.55], [6.3, 4.51, 33.53], [6.3, 4.5, 31.42], [4.16, 4.2, 31.46], [4.14, 4.22, 29.35], [6.28, 4.5, 29.31], [6.28, 4.47, 27.25], [4.14, 4.18, 27.3], [-2.67, 5.41, 37.6], [-0.53, 5.71, 37.76], [-0.53, 5.71, 35.62], [-2.67, 5.41, 35.64], [-2.67, 5.41, 33.55], [-0.53, 5.71, 33.53], [-0.53, 5.71, 31.43], [-2.67, 5.41, 31.46], [-2.68, 5.39, 29.35], [-0.53, 5.72, 29.34], [-0.54, 5.74, 27.37], [-2.68, 5.44, 27.27], [3.31, 8.43, 37.6], [-2.24, 3.3, 37.76], [-2.24, 3.3, 35.62], [3.31, 8.43, 35.64], [3.31, 8.43, 33.55], [-2.24, 3.3, 33.53], [-2.24, 3.3, 31.43], [3.31, 8.43, 31.46], [3.33, 8.42, 29.35], [-2.23, 3.3, 29.32], [-2.2, 3.3, 27.27], [3.34, 8.42, 27.27], [1.6, 6.02, 37.6], [3.74, 6.32, 37.76], [3.74, 6.32, 35.62], [1.6, 6.01, 35.64], [1.6, 6.02, 33.55], [3.74, 6.32, 33.53], [3.73, 6.32, 31.43], [1.6, 6.02, 31.45], [1.62, 6.02, 29.34], [3.74, 6.31, 29.33], [3.72, 6.35, 27.27], [1.58, 6.04, 27.24], [2.46, 1.79, 37.6], [-3.09, 7.53, 37.76], [-3.1, 7.53, 35.62], [2.46, 1.79, 35.64], [2.45, 1.79, 33.55], [-3.09, 7.53, 33.53], [-3.1, 7.53, 31.43], [2.45, 1.79, 31.46], [2.45, 1.79, 29.35], [-3.1, 7.52, 29.34], [-3.09, 7.52, 27.36], [2.45, 1.77, 27.24], [0.75, 10.24, 37.6], [-4.8, 5.11, 37.76], [-4.8, 5.11, 35.62], [0.75, 10.24, 35.64], [0.75, 10.24, 33.55], [-4.8, 5.11, 33.53], [-4.8, 5.11, 31.42], [0.74, 10.24, 31.46], [0.73, 10.23, 29.35], [-4.81, 5.11, 29.33], [-4.82, 5.11, 27.34], [0.72, 10.26, 27.27], [-0.96, 7.83, 37.6], [1.18, 8.13, 37.76], [1.17, 8.13, 35.62], [-0.96, 7.83, 35.64], [-0.96, 7.83, 33.55], [1.18, 8.13, 33.53], [1.17, 8.13, 31.42], [-0.96, 7.83, 31.45], [-0.95, 7.84, 29.35], [1.18, 8.13, 29.32], [1.2, 8.14, 27.29], [-0.95, 7.8, 27.26]], "relaxed_positions_A": [[-1.93, 7.77, 7.64], [-3.85, 6.64, 7.04], [-3.84, 5.44, 9.09], [5.76, 4.08, 9.17], [-1.92, 8.14, 11.1], [-3.84, 6.77, 11.06], [-3.84, 5.43, 13.0], [-1.92, 9.51, 13.0], [-1.92, 8.15, 14.92], [-3.84, 6.79, 14.92], [-3.84, 5.43, 16.84], [-1.92, 9.51, 16.84], [-1.92, 8.15, 18.76], [-3.84, 6.79, 18.76], [-3.84, 5.43, 20.68], [-1.93, 9.48, 20.72], [-1.92, 8.16, 22.72], [-3.85, 6.78, 22.65], [-3.87, 5.09, 24.24], [5.69, 4.13, 24.62], [1.92, 2.34, 7.64], [-0.01, 1.2, 7.04], [-0.0, 0.0, 9.09], [1.92, 4.08, 9.17], [1.92, 2.7, 11.1], [-0.0, 1.34, 11.06], [0.0, 0.0, 13.0], [1.92, 4.08, 13.0], [1.92, 2.72, 14.92], [0.0, 1.36, 14.92], [0.0, 0.0, 16.84], [1.92, 4.08, 16.84], [1.92, 2.72, 18.76], [0.0, 1.36, 18.76], [-0.01, 10.85, 20.67], [1.93, 4.06, 20.71], [1.95, 2.75, 22.69], [0.02, 1.4, 22.58], [-0.02, 10.55, 24.11], [1.99, 4.07, 24.61], [1.92, 7.77, 7.64], [-0.01, 6.64, 7.04], [-0.0, 5.44, 9.09], [-5.77, 4.08, 9.17], [1.92, 8.14, 11.1], [-0.0, 6.77, 11.06], [0.0, 5.43, 13.0], [1.92, 9.51, 13.0], [1.92, 8.15, 14.92], [0.0, 6.79, 14.92], [0.0, 5.43, 16.84], [1.92, 9.51, 16.84], [1.92, 8.15, 18.76], [0.0, 6.79, 18.76], [0.01, 5.43, 20.68], [-5.77, 4.08, 20.69], [1.96, 8.12, 22.6], [-0.0, 6.8, 22.61], [0.02, 5.15, 24.23], [1.85, 9.32, 24.68], [-1.93, 2.34, 7.64], [3.84, 6.64, 7.04], [3.84, 5.44, 9.09], [-1.92, 4.08, 9.17], [-1.92, 2.7, 11.1], [3.84, 6.77, 11.06], [3.84, 5.43, 13.0], [-1.92, 4.08, 13.0], [-1.92, 2.72, 14.92], [3.84, 6.79, 14.92], [3.84, 5.43, 16.84], [-1.92, 4.08, 16.84], [-1.92, 2.72, 18.76], [3.84, 6.79, 18.76], [3.85, 5.42, 20.68], [-1.91, 4.08, 20.7], [-1.95, 2.69, 22.61], [3.85, 6.77, 22.58], [3.82, 5.64, 24.65], [-1.93, 3.92, 24.64], [-0.11, 3.59, 37.58], [2.03, 3.9, 37.74], [2.02, 3.9, 35.6], [-0.11, 3.59, 35.62], [-0.11, 3.6, 33.53], [2.02, 3.9, 33.51], [2.02, 3.89, 31.41], [-0.11, 3.6, 31.45], [-0.11, 3.6, 29.34], [2.02, 3.9, 29.3], [2.01, 3.83, 27.23], [-0.1, 3.58, 27.28], [5.87, 6.61, 37.58], [0.32, 1.48, 37.74], [0.31, 1.48, 35.6], [5.87, 6.61, 35.62], [5.86, 6.62, 33.53], [0.32, 1.48, 33.51], [0.32, 1.48, 31.41], [5.86, 6.62, 31.44], [5.83, 6.61, 29.32], [0.3, 1.48, 29.31], [0.29, 1.47, 27.35], [5.88, 6.62, 27.22], [4.16, 4.2, 37.58], [6.29, 4.5, 37.74], [6.29, 4.5, 35.6], [4.16, 4.2, 35.62], [4.16, 4.2, 33.53], [6.29, 4.5, 33.51], [6.29, 4.49, 31.41], [4.15, 4.2, 31.44], [4.14, 4.23, 29.32], [6.28, 4.5, 29.3], [6.29, 4.44, 27.24], [4.14, 4.17, 27.3], [-2.67, 5.41, 37.58], [-0.54, 5.71, 37.74], [-0.54, 5.71, 35.6], [-2.67, 5.41, 35.62], [-2.68, 5.41, 33.53], [-0.54, 5.71, 33.51], [-0.54, 5.71, 31.41], [-2.67, 5.41, 31.44], [-2.69, 5.39, 29.33], [-0.53, 5.72, 29.3], [-0.54, 5.75, 27.34], [-2.67, 5.43, 27.24], [3.31, 8.42, 37.58], [-2.24, 3.29, 37.74], [-2.25, 3.29, 35.6], [3.31, 8.42, 35.62], [3.3, 8.43, 33.53], [-2.25, 3.29, 33.51], [-2.24, 3.3, 31.41], [3.3, 8.43, 31.44], [3.32, 8.4, 29.33], [-2.24, 3.29, 29.3], [-2.21, 3.31, 27.24], [3.34, 8.41, 27.26], [1.6, 6.01, 37.58], [3.73, 6.31, 37.74], [3.73, 6.31, 35.6], [1.6, 6.01, 35.62], [1.59, 6.01, 33.53], [3.73, 6.31, 33.51], [3.73, 6.31, 31.42], [1.6, 6.01, 31.44], [1.62, 6.01, 29.32], [3.73, 6.31, 29.3], [3.71, 6.35, 27.24], [1.59, 6.03, 27.23], [2.45, 1.78, 37.58], [-3.1, 7.52, 37.74], [-3.1, 7.52, 35.6], [2.45, 1.78, 35.62], [2.45, 1.79, 33.53], [-3.1, 7.52, 33.51], [-3.1, 7.52, 31.41], [2.45, 1.78, 31.45], [2.45, 1.8, 29.34], [-3.1, 7.52, 29.3], [-3.1, 7.51, 27.33], [2.44, 1.77, 27.22], [0.74, 10.24, 37.58], [-4.81, 5.11, 37.74], [-4.81, 5.1, 35.6], [0.74, 10.24, 35.62], [0.74, 10.24, 33.53], [-4.81, 5.1, 33.51], [-4.81, 5.1, 31.4], [0.74, 10.24, 31.44], [0.72, 10.23, 29.34], [-4.81, 5.11, 29.3], [-4.83, 5.11, 27.31], [0.71, 10.26, 27.27], [-0.96, 7.82, 37.58], [1.17, 8.12, 37.74], [1.17, 8.12, 35.6], [-0.96, 7.82, 35.62], [-0.97, 7.82, 33.53], [1.17, 8.12, 33.51], [1.16, 8.14, 31.41], [-0.97, 7.82, 31.44], [-0.95, 7.84, 29.34], [1.18, 8.13, 29.29], [1.2, 8.16, 27.24], [-0.95, 7.8, 27.24]], "largest_force_eV_per_A": 0.057}, "run_times": ["structure search with the learned potential PET-MAD and D3 (188 atoms): 262 s on 16 vCPUs (AMD EPYC).", "r²SCAN+rVV10 potentials and edges of a bulk crystal in our DFT code (2 atoms): 3 s on 16 vCPUs (AMD EPYC).", "HSE06 band edges of a bulk crystal in our DFT code (2 atoms): 8 s on 16 vCPUs (Intel Xeon).", "r²SCAN+rVV10 relaxation of a slab in our DFT code, 3 runs (80 to 188 atoms): 26 to 241 s each on 16 vCPUs (AMD EPYC).", "r²SCAN+rVV10 single point of a slab in our DFT code (188 atoms): 225 s on 60 vCPUs (AMD EPYC).", "r²SCAN+rVV10 single point of a slab in our DFT code, 2 runs (80 to 108 atoms): 53 to 86 s each on 16 vCPUs (AMD EPYC)."]}